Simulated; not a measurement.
{"material": "P4/mmm FePt(101) on C2/c Y₂SiO₅(11-1)", "family": "metals on semiconductors and insulators", "design": {"substrate": "Y2SiO5", "film": "FePt", "fit": 1}, "method": "One abrupt interface between two stoichiometric slabs in vacuum, at 0 K, with the film strained to the substrate. Indices are on the axes of each space group's standard setting. Each crystal was relaxed beforehand in r²SCAN+rVV10 in VASP. The learned potential PET-MAD ranked its faces and endings, and with D3 chose the arrangement, and but for magnetic metals and some other magnets set the film's thinning and inner displacements and each slab's far face, which DFT holds as they are. r²SCAN+rVV10 in our DFT code (PAW, 480 eV, dipole correction) relaxed up to 6 Å on each side of the interface, and the same atoms of each slab alone, for up to three pairs of endings. The values are those of the pair with the highest work of separation less the cost of its two cuts, which is the potential's less what the bare slabs gain in DFT. Band edges are those of the unstrained bulk crystals in HSE06, plus any spin–orbit shift from r²SCAN in VASP, lined up by the atoms' potentials in each slab's middle, and followed to the interface along any field there.", "check_against_measurements": {"summary": "The barriers were compared with published measurements on 249 pairs, whatever face was measured and with a pair's two barriers related by its measured gap, and were 0.45 eV off for electrons and 0.53 for holes (root mean square), with the largest misses on wide gaps. Their differences between two substrates under one metal beat predicting none, though for electrons only narrowly without the gaps of over 5 eV, but those between two metals on one substrate didn't: they were 0.44 eV off against 0.38, though 70% of those measured at 0.2 eV or more had the right sign. The works were compared with those of 62 pairs, mostly from liquid drops on ceramics or glass and then raised by 28% (the median by which the solid metals' calculated surface energies exceed their liquids' measured surface tensions), and were 0.76 J/m² too high on average, most of all on nitrides, SiC and diamond, and their differences were worse than predicting none (1.04 against 0.54 J/m²). The dipole is unchecked. Where two metals' barriers were calculated to differ by 0.65 eV or more, the measured difference was typically a third of that, so a ranking of metals is the calculation's, and may not hold in real contacts. The 25 electron barriers that were calculated at 0.6 eV or less, with 1.5 eV or more for holes, were 0.5 eV too low on average. About a fifth of the library was added after this comparison: most of its magnets, ordered alloys and semimetals, every crystal of over 24 atoms, and those with Pr, Nd or a noble gas. Eleven electron barriers with those metals, seven of them Cr's, were then 0.77 eV off, or 0.43 without Cr on BN, which was 2.2 eV too low. Three more were stopped unfinished.", "properties": {"electron barrier": {"bar": "missed, with an error in a change of substrate of 0.63 eV, against a bar of 0.40 and 1.31 for predicting no change", "least_change_taken_as_resolved": "0.65 eV"}, "hole barrier": {"bar": "missed, with an error in a change of substrate of 0.80 eV, against a bar of 0.40 and 1.71 for predicting no change", "least_change_taken_as_resolved": "0.8 eV"}}, "failed": {"a barrier's change between two metals on one substrate": "an error of 0.44 eV, against a bar of 0.40 and 0.38 for predicting no change", "work of separation": "an error in a change of 1.04 J/m², against a bar of 0.45 and 0.54 for predicting no change"}}, "known_limit": "Against measurements of liquid metals on crystals with a gap, this method's works of separation did worse than predicting no change. They are those of ideal, clean faces, and can be many times the measured ones, above all on diamond, SiC and nitrides. Our DFT code often warns that a k-mesh, which is shifted off Γ, lacks the crystal's symmetry. For 107 bulk crystals with that warning, the HSE06 gaps were within 0.1 eV of VASP's. Its effect on the slabs is untested.", "warnings": ["Only those faces of Y₂SiO₅ that have small cells were tried, so it may have one of lower energy.", "Nothing tests how far the two crystals would react in time, or whether this interface could be grown. Other faces, endings or oxygen contents can give very different values."], "caution": "Some of these results are doubtful; see the notes after them.", "substrate": {"formula": "Y2SiO5", "space_group": "C2/c", "lattice_lengths_A": [14.412, 6.704, 10.377], "face": "(11-1)", "cells_in_the_ending": 1, "outer_planes_before_relaxing": "YO₂, YSiO₃ at 0.9 Å, Y₂O at 1.6 Å, O₂ at 2.1 Å (the cut goes through a plane of YO₃, and leaves it partly filled, with YO₂)", "on_the_relaxed_bare_face": "each element's outermost atom lies at a depth of 0.0 Å for O, 0.3 Å for Y and 1.0 Å for Si", "hse06_gap_eV": 6.56, "r2scan_rvv10_gap_without_spin_orbit_coupling_eV": 5.42, "spin_orbit_coupling_included": true, "bare_ionisation_energy_eV": 6.91, "bare_electron_affinity_eV": 0.35}, "film": {"formula": "FePt", "space_group": "P4/mmm", "lattice_lengths_A": [2.727, 2.727, 3.709], "face": "(101)", "cells_in_the_ending": 1, "outer_planes_before_relaxing": "FePt, FePt at 2.2 Å", "on_the_relaxed_bare_face": "each element's outermost atom lies at a depth of 0.0 Å for Fe and 0.1 Å for Pt", "note": "The lattice lengths are the unstrained crystal's, and the bare levels the strained film's.", "bare_work_function_eV": 4.9}, "fit": "6 cells of FePt(101) on 1 of Y₂SiO₅(11-1), with [010] along [1-10], in 75.9 Å² and 200 atoms; the film is strained by +3.7% and −2.9% in the plane and −0.4% along its normal", "values": {"electron_barrier_eV": 2.83, "hole_barrier_eV": 3.73, "work_of_separation_J_per_m2": 1.38, "shortest_distance_across_A": 2.05, "interface_dipole_eV": 1.72}, "standard_errors": {}, "definitions": {"electron_barrier_eV": "The substrate's conduction edge less the Fermi level.", "hole_barrier_eV": "The Fermi level less the substrate's valence edge.", "work_of_separation_J_per_m2": "The energy to part the interface into two relaxed slabs, with the film still strained.", "shortest_distance_across_A": "The shortest distance between an atom of the substrate and one of the film.", "interface_dipole_eV": "How far joining raises the film's levels against the substrate's, from where a common vacuum level puts them."}, "search": ["the learned potential PET-MAD, with D3's dispersion, relaxed 32 placings, and has a work of separation of 1.44 J/m² for this one", "Y₂SiO₅ ends, before relaxing and in one cell of its face, in YO₂, YSiO₃ at 0.9 Å, Y₂O at 1.6 Å, O₂ at 2.1 Å (the cut goes through a plane of YO₃, and leaves it partly filled, with YO₂)", "FePt ends, before relaxing and in one cell of its face, in FePt, FePt at 2.2 Å", "FePt's (101) is (111) on the fcc-like axes that are often used for it", "the potential has no spin, and was given Cr in place of Fe", "in the search, ferromagnetic FePt kept its bulk's structure throughout"], "other_endings": [], "bonding": "shortest distance across 2.05 Å (Fe–O, the film's atom first); contacts within 1.17 times their covalent radii and 0.7 Å of both atoms' shortest: Fe–O 6.6 per nm² at 2.05–2.11 Å, Pt–Y 7.9 per nm² at 2.66–3.66 Å, Fe–Y 1.3 per nm² at 3.30 Å", "structure": {"cell_A": [[7.948, 0.0, 0.0], [-0.104, 9.545, 0.0], [0.0, 0.0, 48.0]], "symbols": "O O Y O O Y O Si O Y Y O O O Si O O Si O O O Y Y O Si O Y O O Y O O O O Y O O Y O Si O Y Y O O O Si O O Si O O O Y Y O Si O Y O O Y O O O O Y O O Y O Si O Y Y O O O Si O O Si O O O Y Y O Si O Y O O Y O O O O Y O O Y O Si O Y Y O O O Si O O Si O O O Y Y O Si O Y O O Y O O Fe Pt Fe Pt Fe Pt Fe Pt Fe Pt Fe Pt Fe Pt Fe Pt Fe Pt Fe Pt Fe Pt Fe Pt Fe Pt Fe Pt Fe Pt Fe Pt Fe Pt Fe Pt Fe Pt Fe Pt Fe Pt Fe Pt Fe Pt Fe Pt Fe Pt Fe Pt Fe Pt Fe Pt Fe Pt Fe Pt Fe Pt Fe Pt Fe Pt Fe Pt Fe Pt Fe Pt", "substrate_atoms": 128, "positions_from_the_learned_potential_A": [[3.55, 8.67, 6.73], [0.92, 3.66, 6.9], [4.08, 6.62, 7.05], [0.16, 1.09, 7.83], [2.62, 1.52, 7.51], [1.41, 8.83, 7.59], [5.45, 4.92, 7.52], [1.23, 2.33, 7.75], [2.19, 6.56, 7.93], [4.39, 0.55, 8.31], [0.46, 5.21, 8.36], [7.53, 7.51, 8.36], [4.87, 7.45, 8.88], [5.33, 2.5, 8.87], [5.3, 4.13, 8.93], [1.17, 2.96, 9.29], [2.55, 8.98, 9.43], [6.35, 7.93, 9.41], [6.09, 9.52, 9.64], [6.7, 4.43, 9.78], [4.0, 4.66, 9.77], [3.17, 6.75, 10.29], [7.22, 1.97, 10.19], [1.36, 5.56, 10.45], [2.29, 0.06, 10.91], [6.56, 7.28, 10.89], [2.39, 3.55, 11.03], [0.72, 0.31, 11.08], [3.17, 1.41, 11.08], [7.48, 5.4, 11.7], [2.82, 8.43, 11.84], [0.4, 3.33, 11.96], [6.28, 1.48, 12.2], [3.73, 5.92, 12.36], [7.01, 8.9, 12.44], [3.51, 3.38, 13.04], [5.94, 4.47, 13.05], [4.28, 1.24, 13.07], [0.18, 7.06, 13.16], [4.36, 4.74, 13.29], [5.17, 8.8, 13.65], [7.34, 2.8, 13.84], [3.34, 7.6, 13.9], [2.6, 0.2, 14.21], [7.85, 0.33, 14.37], [0.32, 4.82, 14.56], [0.21, 6.44, 14.66], [4.05, 5.29, 14.8], [5.45, 1.88, 14.92], [1.34, 0.72, 15.06], [1.23, 2.35, 15.17], [1.64, 6.84, 15.36], [6.89, 6.97, 15.52], [6.05, 9.11, 15.83], [2.15, 4.36, 15.88], [4.22, 7.9, 16.07], [5.13, 2.43, 16.44], [1.37, 0.11, 16.57], [5.22, 5.93, 16.65], [3.56, 2.69, 16.68], [5.99, 3.79, 16.68], [2.38, 7.8, 17.29], [5.77, 1.24, 17.37], [3.21, 5.69, 17.53], [1.16, 3.86, 17.79], [6.56, 8.31, 17.95], [2.0, 1.74, 18.03], [6.33, 5.76, 18.64], [0.82, 6.86, 18.64], [7.1, 3.62, 18.67], [3.01, 9.44, 18.75], [7.19, 7.12, 18.88], [0.16, 1.64, 19.24], [2.22, 5.19, 19.43], [6.28, 0.44, 19.49], [5.43, 2.58, 19.8], [2.73, 2.71, 19.96], [3.15, 7.2, 20.15], [3.04, 8.83, 20.25], [6.87, 7.67, 20.4], [0.33, 4.26, 20.51], [4.17, 3.11, 20.65], [4.06, 4.73, 20.76], [4.47, 9.22, 20.95], [1.77, 9.35, 21.11], [1.03, 1.95, 21.42], [4.98, 6.75, 21.47], [7.15, 0.74, 21.67], [0.01, 4.81, 22.03], [4.19, 2.49, 22.16], [0.1, 8.31, 22.24], [6.39, 5.07, 22.27], [0.87, 6.17, 22.27], [5.31, 0.65, 22.88], [0.65, 3.63, 22.96], [6.04, 8.07, 23.12], [4.0, 6.22, 23.42], [1.5, 1.04, 23.5], [4.89, 4.14, 23.65], [1.32, 8.02, 24.15], [3.65, 9.32, 24.29], [1.98, 5.89, 24.24], [5.99, 2.3, 24.34], [2.05, 9.42, 24.44], [3.04, 3.93, 24.77], [5.03, 7.6, 25.1], [1.23, 2.7, 24.98], [0.35, 4.81, 25.73], [5.63, 5.15, 25.72], [6.17, 0.04, 25.69], [6.04, 1.64, 25.82], [1.72, 0.42, 25.93], [3.08, 6.35, 26.13], [7.06, 5.66, 26.41], [7.05, 7.25, 26.16], [7.48, 1.98, 26.5], [4.83, 2.18, 26.77], [3.85, 4.28, 27.0], [7.78, 9.08, 27.25], [2.18, 2.93, 27.07], [2.99, 7.22, 27.52], [7.1, 5.33, 28.0], [3.18, 0.88, 27.58], [1.53, 7.82, 27.83], [4.05, 8.4, 27.22], [0.25, 3.43, 27.93], [3.45, 5.99, 28.57], [1.16, 0.98, 28.84], [7.83, 2.12, 41.27], [6.48, 4.51, 41.27], [7.81, 3.8, 39.08], [6.51, 1.41, 39.08], [7.79, 5.47, 36.9], [6.49, 3.08, 36.9], [7.83, 2.37, 34.71], [6.48, 4.76, 34.71], [7.81, 4.05, 32.52], [6.51, 1.66, 32.52], [7.84, 0.95, 30.33], [6.49, 3.34, 30.33], [7.78, 6.89, 41.27], [6.43, 9.28, 41.27], [7.76, 8.57, 39.08], [6.46, 6.18, 39.08], [7.84, 0.7, 36.9], [6.44, 7.86, 36.9], [7.77, 7.14, 34.71], [6.42, 9.53, 34.71], [7.76, 8.82, 32.52], [6.46, 6.43, 32.52], [7.79, 5.72, 30.33], [6.44, 8.11, 30.33], [5.18, 2.12, 41.27], [3.83, 4.51, 41.27], [5.16, 3.8, 39.08], [3.86, 1.41, 39.08], [5.14, 5.47, 36.9], [3.84, 3.08, 36.9], [5.18, 2.37, 34.71], [3.83, 4.76, 34.71], [5.16, 4.05, 32.52], [3.86, 1.66, 32.52], [5.19, 0.95, 30.33], [3.84, 3.34, 30.33], [5.13, 6.89, 41.27], [3.78, 9.28, 41.27], [5.11, 8.57, 39.08], [3.81, 6.18, 39.08], [5.2, 0.7, 36.9], [3.79, 7.86, 36.9], [5.13, 7.14, 34.71], [3.77, 9.53, 34.71], [5.11, 8.82, 32.52], [3.81, 6.43, 32.52], [5.14, 5.72, 30.33], [3.79, 8.11, 30.33], [2.53, 2.12, 41.27], [1.18, 4.51, 41.27], [2.51, 3.8, 39.08], [1.21, 1.41, 39.08], [2.49, 5.47, 36.9], [1.2, 3.08, 36.9], [2.53, 2.37, 34.71], [1.18, 4.76, 34.71], [2.51, 4.05, 32.52], [1.21, 1.66, 32.52], [2.54, 0.95, 30.33], [1.19, 3.34, 30.33], [2.48, 6.89, 41.27], [1.13, 9.28, 41.27], [2.46, 8.57, 39.08], [1.16, 6.18, 39.08], [2.55, 0.7, 36.9], [1.14, 7.86, 36.9], [2.48, 7.14, 34.71], [1.13, 9.53, 34.71], [2.46, 8.82, 32.52], [1.16, 6.43, 32.52], [2.49, 5.72, 30.33], [1.14, 8.11, 30.33]], "relaxed_positions_A": [[3.55, 8.67, 6.73], [0.92, 3.66, 6.9], [4.08, 6.62, 7.05], [0.16, 1.09, 7.83], [2.62, 1.52, 7.51], [1.41, 8.83, 7.59], [5.45, 4.92, 7.52], [1.23, 2.33, 7.75], [2.19, 6.56, 7.93], [4.39, 0.55, 8.31], [0.46, 5.21, 8.36], [7.53, 7.51, 8.36], [4.87, 7.45, 8.88], [5.33, 2.5, 8.87], [5.3, 4.13, 8.93], [1.17, 2.96, 9.29], [2.55, 8.98, 9.43], [6.35, 7.93, 9.41], [6.09, 9.52, 9.64], [6.7, 4.43, 9.78], [4.0, 4.66, 9.77], [3.17, 6.75, 10.29], [7.22, 1.97, 10.19], [1.36, 5.56, 10.45], [2.29, 0.06, 10.91], [6.56, 7.28, 10.89], [2.39, 3.55, 11.03], [0.72, 0.31, 11.08], [3.17, 1.41, 11.08], [7.48, 5.4, 11.7], [2.82, 8.43, 11.84], [0.4, 3.33, 11.96], [6.28, 1.48, 12.2], [3.73, 5.92, 12.36], [7.01, 8.9, 12.44], [3.51, 3.38, 13.04], [5.94, 4.47, 13.05], [4.28, 1.24, 13.07], [0.18, 7.06, 13.16], [4.36, 4.74, 13.29], [5.17, 8.8, 13.65], [7.34, 2.8, 13.84], [3.34, 7.6, 13.9], [2.6, 0.2, 14.21], [7.85, 0.33, 14.37], [0.32, 4.82, 14.56], [0.21, 6.44, 14.66], [4.05, 5.29, 14.8], [5.45, 1.88, 14.92], [1.34, 0.72, 15.06], [1.23, 2.35, 15.17], [1.64, 6.84, 15.36], [6.89, 6.97, 15.52], [6.05, 9.11, 15.83], [2.15, 4.36, 15.88], [4.22, 7.9, 16.07], [5.13, 2.43, 16.44], [1.37, 0.11, 16.57], [5.22, 5.93, 16.65], [3.56, 2.69, 16.68], [5.99, 3.79, 16.68], [2.38, 7.8, 17.29], [5.77, 1.24, 17.37], [3.21, 5.69, 17.53], [1.16, 3.86, 17.79], [6.56, 8.31, 17.95], [2.0, 1.74, 18.03], [6.33, 5.76, 18.64], [0.82, 6.86, 18.64], [7.1, 3.62, 18.67], [3.01, 9.44, 18.75], [7.19, 7.12, 18.88], [0.16, 1.64, 19.24], [2.22, 5.19, 19.43], [6.28, 0.44, 19.49], [5.43, 2.58, 19.8], [2.73, 2.71, 19.96], [3.15, 7.2, 20.15], [3.04, 8.83, 20.25], [6.87, 7.67, 20.4], [0.33, 4.26, 20.51], [4.17, 3.11, 20.65], [4.06, 4.73, 20.76], [4.47, 9.22, 20.95], [1.77, 9.35, 21.11], [1.03, 1.95, 21.42], [4.98, 6.75, 21.47], [7.15, 0.74, 21.67], [0.01, 4.81, 22.03], [4.19, 2.49, 22.16], [0.1, 8.31, 22.24], [6.39, 5.07, 22.27], [0.87, 6.17, 22.27], [5.31, 0.65, 22.88], [0.65, 3.63, 22.96], [6.04, 8.07, 23.12], [4.02, 6.23, 23.42], [1.51, 1.08, 23.5], [4.88, 4.14, 23.65], [1.3, 8.06, 24.15], [3.65, 9.31, 24.29], [1.99, 5.92, 24.24], [5.95, 2.29, 24.34], [2.05, 9.46, 24.44], [3.03, 3.95, 24.8], [5.04, 7.61, 25.1], [1.17, 2.74, 25.02], [0.37, 4.88, 25.57], [5.65, 5.07, 25.73], [6.22, 0.05, 25.67], [6.01, 1.64, 25.83], [1.72, 0.46, 25.93], [3.11, 6.4, 26.1], [7.09, 5.57, 26.38], [7.01, 7.18, 26.23], [7.42, 2.09, 26.51], [4.75, 2.11, 26.74], [3.84, 4.27, 26.95], [7.79, 9.05, 27.19], [2.15, 2.94, 27.12], [3.03, 7.26, 27.5], [7.23, 5.16, 27.96], [3.11, 0.86, 27.65], [1.59, 7.89, 27.84], [4.08, 8.46, 27.21], [0.33, 3.16, 28.2], [3.51, 6.02, 28.52], [0.95, 0.98, 28.73], [7.57, 2.09, 41.3], [6.22, 4.48, 41.3], [7.56, 3.76, 39.11], [6.26, 1.38, 39.11], [7.54, 5.44, 36.92], [6.24, 3.05, 36.92], [7.54, 2.22, 34.81], [6.2, 4.71, 34.76], [7.42, 3.81, 32.74], [6.24, 1.44, 32.54], [7.63, 0.95, 30.35], [6.2, 3.4, 30.48], [7.52, 6.86, 41.3], [6.17, 9.25, 41.3], [7.5, 8.54, 39.11], [6.2, 6.15, 39.11], [7.59, 0.67, 36.92], [6.19, 7.83, 36.92], [7.52, 7.02, 34.65], [6.17, 9.4, 34.74], [7.53, 8.59, 32.54], [6.18, 6.17, 32.32], [7.36, 5.79, 29.95], [6.17, 8.23, 30.31], [4.92, 2.09, 41.3], [3.57, 4.48, 41.3], [4.91, 3.76, 39.11], [3.61, 1.38, 39.11], [4.89, 5.44, 36.92], [3.59, 3.05, 36.92], [4.92, 2.24, 34.75], [3.57, 4.7, 34.78], [4.82, 3.86, 32.62], [3.59, 1.45, 32.55], [4.98, 1.05, 30.36], [3.56, 3.27, 30.37], [4.87, 6.86, 41.3], [3.52, 9.25, 41.3], [4.85, 8.54, 39.11], [3.56, 6.15, 39.11], [4.94, 0.67, 36.92], [3.54, 7.83, 36.92], [4.88, 7.03, 34.7], [3.51, 9.4, 34.74], [4.9, 8.57, 32.64], [3.54, 6.31, 32.5], [4.78, 5.8, 30.14], [3.52, 8.44, 30.53], [2.28, 2.09, 41.3], [0.92, 4.48, 41.3], [2.26, 3.76, 39.11], [0.96, 1.38, 39.11], [2.24, 5.44, 36.92], [0.94, 3.05, 36.92], [2.29, 2.22, 34.8], [0.91, 4.64, 34.74], [2.39, 3.85, 32.72], [0.93, 1.55, 32.63], [2.1, 1.05, 30.43], [0.92, 3.7, 30.74], [2.22, 6.86, 41.3], [0.87, 9.25, 41.3], [2.2, 8.54, 39.11], [0.91, 6.15, 39.11], [2.29, 0.67, 36.92], [0.89, 7.83, 36.92], [2.18, 7.01, 34.71], [0.86, 9.41, 34.76], [2.09, 8.6, 32.63], [0.88, 6.14, 32.45], [2.36, 5.73, 30.27], [0.9, 7.92, 30.39]], "largest_force_eV_per_A": 0.056}, "notes_on_the_results": {"warnings": ["Y₂SiO₅'s bare levels, and so the dipole, are those of its partly filled plane, and may be far from a real surface's. So may the line-up, where the crystals hardly bond."]}, "run_times": ["structure search with the learned potential PET-MAD and D3 (200 atoms): 784 s on 16 vCPUs (AMD EPYC).", "r²SCAN+rVV10 potentials and edges of a bulk crystal in our DFT code (32 atoms): 22 s on 16 vCPUs (Intel Xeon).", "HSE06 band edges of a bulk crystal in our DFT code (32 atoms): 7 s on 60 vCPUs (AMD EPYC).", "r²SCAN+rVV10 relaxation of a slab in our DFT code, 4 runs (72 to 200 atoms): 134 to 3,715 s each on 16 vCPUs (AMD EPYC, Intel Xeon).", "r²SCAN+rVV10 single point of a slab in our DFT code (200 atoms): 950 s on 60 vCPUs (Intel Xeon).", "r²SCAN+rVV10 single point of a slab in our DFT code, 2 runs (72 to 128 atoms): 104 to 108 s each on 16 vCPUs (AMD EPYC)."]}